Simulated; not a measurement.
{"series": "Reactions of MoO2I2 in the gas: abstraction at Mo–I", "what_changes": "the other molecule", "about": "These values are gathered from the members' own records, and the series may have further members that aren't given here. A pair of members is compared in the methods that have both. The methods disagree on it if two put it in opposite orders, each by more than any stated margin, and it's otherwise too close to tell if one is within that margin. Signs are counted likewise. A percentage is null where the mean size is within the margin. Agreement between methods doesn't show that they're right.", "quantities": [{"quantity": "the reaction's enthalpy at 298 K, in kJ/mol", "methods_and_checks": ["Single points in def2-TZVPD in PySCF, on ωB97X-D3(BJ) structures (or in a few cases ωB97X-V's) that the learned potential OrbMol-v2 proposed, with harmonic thermal terms. Each is one reaction of free molecules in the gas, which was listed by rule, and the pair may react faster in another way. Against measurements on small molecules, ωB97M-V missed three of our five marks. Its reaction enthalpies are off by 7 kJ/mol on average (8%) in 27 cases with no transition metal, which passed, and by 20 (24%) in 14 with one, which missed. Its 16 rates of abstraction are off threefold on average, which passed. Its 12 other rates are off twentyfold, and their changes between like cases by 106%, which missed. The worst are its only two of transition metals: Ti(NMe2)4 with NH3 is ten million times too slow, for no known reason, and Fe(CO)4 with H2, which changes spin, 20,000 times too fast. Its 20 activation energies are off by 7 kJ/mol (42%), which missed. In that order CCSD(T), which lacks that Ti case, is off by 6%, 16%, elevenfold, eightfold and 21%. Four more cases have no calculated rate. Nearly all the rates are of silanes and germanes, and none is of Mo, W, Ru, Rh or Ir, nor of an exchange between centres, a silylation, an addition to an oxo or a transfer of O."], "members": [{"member": "MoO2I2 + CH3 → MoO2I + CH3I", "note": "Its own record has doubts.", "ωB97M-V": 26.5, "PW6B95-D3(BJ)": 43.1, "PBE0-D3(BJ)": 48.3, "r²SCAN-D4": 75.4}, {"member": "MoO2I2 + H → MoO2I + HI", "note": "Its own record has doubts.", "ωB97M-V": -32.9, "PW6B95-D3(BJ)": -13.9, "PBE0-D3(BJ)": -6.4, "r²SCAN-D4": 1.8}, {"member": "MoO2I2 + SiCl3 → MoO2I + SiCl3I", "note": "Its own record has doubts.", "ωB97M-V": -43.8, "PW6B95-D3(BJ)": -17.4, "PBE0-D3(BJ)": -14.3, "r²SCAN-D4": 6.1}, {"member": "MoO2I2 + SiH3 → MoO2I + SiH3I", "ωB97M-V": -49.6, "PW6B95-D3(BJ)": -28.6, "PBE0-D3(BJ)": -22.7, "r²SCAN-D4": -3.5}], "agreement": {"margin": 4.0, "all methods": {"on_each_member's_sign": {"agree": 1, "disagree": 1, "too_close_to_tell": 2}, "on_each_pair's_order": {"agree": 5, "disagree": 1}}, "PW6B95-D3(BJ) against ωB97M-V": {"on_each_member's_sign": {"agree": 4, "disagree": 0}, "on_each_pair's_order": {"agree": 5, "disagree": 0, "too_close_to_tell": 1}, "mean_difference": 20.8, "mean_absolute_difference_as_percent_of_the_mean_size": 54.3, "mean_absolute_difference_in_changes_between_members_as_percent_of_their_mean_size": 13.1}, "PBE0-D3(BJ) against ωB97M-V": {"on_each_member's_sign": {"agree": 4, "disagree": 0}, "on_each_pair's_order": {"agree": 6, "disagree": 0}, "mean_difference": 26.2, "mean_absolute_difference_as_percent_of_the_mean_size": 68.5, "mean_absolute_difference_in_changes_between_members_as_percent_of_their_mean_size": 9.8}, "r²SCAN-D4 against ωB97M-V": {"on_each_member's_sign": {"agree": 1, "disagree": 1, "too_close_to_tell": 2}, "on_each_pair's_order": {"agree": 5, "disagree": 1}, "mean_difference": 44.9, "mean_absolute_difference_as_percent_of_the_mean_size": 117.5, "mean_absolute_difference_in_changes_between_members_as_percent_of_their_mean_size": 20.2}}}, {"quantity": "the enthalpy of the fastest path's highest saddle over the free reactants at 298 K, in kJ/mol", "methods_and_checks": ["Single points in def2-TZVPD in PySCF, on ωB97X-D3(BJ) structures (or in a few cases ωB97X-V's) that the learned potential OrbMol-v2 proposed, with harmonic thermal terms. Each is one reaction of free molecules in the gas, which was listed by rule, and the pair may react faster in another way. Against measurements on small molecules, ωB97M-V missed three of our five marks. Its reaction enthalpies are off by 7 kJ/mol on average (8%) in 27 cases with no transition metal, which passed, and by 20 (24%) in 14 with one, which missed. Its 16 rates of abstraction are off threefold on average, which passed. Its 12 other rates are off twentyfold, and their changes between like cases by 106%, which missed. The worst are its only two of transition metals: Ti(NMe2)4 with NH3 is ten million times too slow, for no known reason, and Fe(CO)4 with H2, which changes spin, 20,000 times too fast. Its 20 activation energies are off by 7 kJ/mol (42%), which missed. In that order CCSD(T), which lacks that Ti case, is off by 6%, 16%, elevenfold, eightfold and 21%. Four more cases have no calculated rate. Nearly all the rates are of silanes and germanes, and none is of Mo, W, Ru, Rh or Ir, nor of an exchange between centres, a silylation, an addition to an oxo or a transfer of O."], "members": [{"member": "MoO2I2 + CH3 → MoO2I + CH3I", "note": "Its own record has doubts.", "ωB97M-V": 24.7, "PW6B95-D3(BJ)": 9.7, "PBE0-D3(BJ)": 8.9, "r²SCAN-D4": 11.1}, {"member": "MoO2I2 + H → MoO2I + HI", "note": "Its own record has doubts.", "ωB97M-V": -64.7, "PW6B95-D3(BJ)": -67.5, "PBE0-D3(BJ)": -67.0, "r²SCAN-D4": -62.6}], "agreement": {"margin": 4.0, "all methods": {"on_each_member's_sign": {"agree": 2, "disagree": 0}, "on_each_pair's_order": {"agree": 1, "disagree": 0}}, "PW6B95-D3(BJ) against ωB97M-V": {"on_each_member's_sign": {"agree": 2, "disagree": 0}, "on_each_pair's_order": {"agree": 1, "disagree": 0}, "mean_difference": -8.9, "mean_absolute_difference_as_percent_of_the_mean_size": 19.9, "mean_absolute_difference_in_changes_between_members_as_percent_of_their_mean_size": 13.6}, "PBE0-D3(BJ) against ωB97M-V": {"on_each_member's_sign": {"agree": 2, "disagree": 0}, "on_each_pair's_order": {"agree": 1, "disagree": 0}, "mean_difference": -9.05, "mean_absolute_difference_as_percent_of_the_mean_size": 20.2, "mean_absolute_difference_in_changes_between_members_as_percent_of_their_mean_size": 15.1}, "r²SCAN-D4 against ωB97M-V": {"on_each_member's_sign": {"agree": 2, "disagree": 0}, "on_each_pair's_order": {"agree": 1, "disagree": 0}, "mean_difference": -5.75, "mean_absolute_difference_as_percent_of_the_mean_size": 17.6, "mean_absolute_difference_in_changes_between_members_as_percent_of_their_mean_size": 17.6}}}]}